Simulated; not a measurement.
{"series": "Adsorption of the secondary amines on fluorinated monoclinic HfO₂(-111), with 18.3 F per nm²", "what_changes": "the alkyl groups", "about": "These values are gathered from the members' own records, and the series may have further members that aren't given here. A pair of members is compared in the methods that have both. The methods disagree on it if two put it in opposite orders, each by more than any stated margin, and it's otherwise too close to tell if one is within that margin. Signs are counted likewise. A percentage is null where the mean size is within the margin. Agreement between methods doesn't show that they're right.", "quantities": [{"quantity": "adsorption energy, in eV", "methods_and_checks": ["Plane-wave PAW DFT, with one adsorbate in a periodic slab's cell. A learned potential proposed the poses, r²SCAN+rVV10 relaxed the best, and the other functionals took its lowest structure, which they relaxed again on metals and left as it was elsewhere, so another form may be lower in them. Each value is for the lowest structure found in which the adsorbate stays whole, counted from the clean slab and the free adsorbate, and is negative for binding. A member that reacted in every start, or in effect in its lowest structure, is missing. Reactions weren't searched for and no barrier was calculated, so a member with no remark on a lower product may be only metastable too. Members can also differ in their cell, as each one's coverage shows, and unlike surfaces in their slab's thickness and in how fully they're ended."], "members": [{"member": "HNMe2", "note": "0.8 per nm²; N bonded to the surface's Hf at 2.47 Å, with 1 Hf–F bond of the slab opened; counted from a metastable form of the clean slab; its class is unchecked against measurements", "r²SCAN+rVV10": -1.43, "rev-vdW-DF2": -1.17, "RPBE-D3": -1.04, "HSE06-D3": -1.4, "ωB97M-V": -1.46}, {"member": "HNEtMe", "note": "0.8 per nm²; N bonded to the surface's Hf at 2.29 Å, with 2 Hf–O and 2 Hf–F bonds of the slab opened; counted from a metastable form of the clean slab; its class is unchecked against measurements", "r²SCAN+rVV10": -1.52, "rev-vdW-DF2": -1.41, "RPBE-D3": -1.5, "HSE06-D3": -1.5, "ωB97M-V": -1.59}, {"member": "HNEt2", "note": "0.8 per nm²; N bonded to the surface's Hf at 2.46 Å, hydrogen-bonded, with 1 Hf–F bond of the slab opened; counted from a metastable form of the clean slab; its class is unchecked against measurements", "r²SCAN+rVV10": -1.38, "rev-vdW-DF2": -1.12, "RPBE-D3": -1.03, "HSE06-D3": -1.39, "ωB97M-V": -1.43}], "agreement": {"margin": 0.05, "all methods": {"on_each_member's_sign": {"agree": 3, "disagree": 0}, "on_each_pair's_order": {"agree": 2, "disagree": 0, "too_close_to_tell": 1}}, "rev-vdW-DF2 against r²SCAN+rVV10": {"on_each_member's_sign": {"agree": 3, "disagree": 0}, "on_each_pair's_order": {"agree": 2, "disagree": 0, "too_close_to_tell": 1}, "mean_difference": 0.21, "mean_absolute_difference_as_percent_of_the_mean_size": 14.5, "mean_absolute_difference_in_changes_between_members_as_percent_of_their_mean_size": 107.1}, "RPBE-D3 against r²SCAN+rVV10": {"on_each_member's_sign": {"agree": 3, "disagree": 0}, "on_each_pair's_order": {"agree": 2, "disagree": 0, "too_close_to_tell": 1}, "mean_difference": 0.253, "mean_absolute_difference_as_percent_of_the_mean_size": 17.6, "mean_absolute_difference_in_changes_between_members_as_percent_of_their_mean_size": 264.3}, "HSE06-D3 against r²SCAN+rVV10": {"on_each_member's_sign": {"agree": 3, "disagree": 0}, "on_each_pair's_order": {"agree": 2, "disagree": 0, "too_close_to_tell": 1}, "mean_difference": 0.0133, "mean_absolute_difference_as_percent_of_the_mean_size": 1.4, "mean_absolute_difference_in_changes_between_members_as_percent_of_their_mean_size": 28.6}, "ωB97M-V against r²SCAN+rVV10": {"on_each_member's_sign": {"agree": 3, "disagree": 0}, "on_each_pair's_order": {"agree": 2, "disagree": 0, "too_close_to_tell": 1}, "mean_difference": -0.05, "mean_absolute_difference_as_percent_of_the_mean_size": 3.5, "mean_absolute_difference_in_changes_between_members_as_percent_of_their_mean_size": 28.6}}}]}